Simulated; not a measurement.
{"formula": "TlSr4Al2O9", "space_group": "I4/mmm", "property": "magnetocrystalline anisotropy and orbital moments", "method": {"name": "r²SCAN with spin–orbit coupling, by second variation with a local stand-in for r²SCAN's exchange–correlation kernel in the spins' response", "program": "dft", "known_error": "On 20 ferromagnetic metals in our tests, given their measured structures and orders, it had the measured easy direction for 15 and the anisotropy constant within a factor of two for 10, but another order can reverse its sign."}, "notes": ["These values belong to the calculated collinear order, which may well not be the real one, and another order would have others.", "The finest k-mesh has 1,600 points, with 121 empty bands and a smearing of 0.1 eV.", "An element's sites are numbered as they come in the structure.", "The remaining notes are on the crystal's structure and ground state.", "Without a U, r²SCAN can turn an insulating oxide or halide with moments into a metal.", "r²SCAN can give a metal moments that are too large, or that the real one lacks, and can choose the wrong order."], "caution": "The crystal's structure or ground state is in some doubt; see the notes after the results.", "values": {"anisotropy_constant_MJ_per_m3": null}, "structure": {"cell": {"a": 3.67, "c": 31.285}, "sites": [["Tl", "2a", 0, 0, 0], ["Sr", "4e", 0, 0, 0.2928], ["Sr", "4e", 0, 0, 0.4169], ["Al", "4e", 0, 0, 0.153], ["O", "2b", 0, 0, 0.5], ["O", "4e", 0, 0, 0.0655], ["O", "4e", 0, 0, 0.2119], ["O", "8g", 0, 0.5, 0.1435]], "relaxed_in": "r²SCAN", "starting_structure": "a guess, made by putting other elements into another crystal's structure, and relaxing or resizing it with learned potentials"}, "ground_state": {"method": "r²SCAN", "program": "dft", "energy_above_hull_meV_per_atom": 11, "magnetic_order": "ferromagnetic", "kind_of_order_is_decided_in_this_method": false}, "notes_on_the_results": {"notes": ["None of the figures below is given as a value, since it is an oxide or a halide that comes out as a metal, which is often false and then spoils the anisotropy.", "Spin–orbit coupling is added to the collinear state by second variation. In r²SCAN the spin moments within atomic spheres are O1 0.21, O2 0.04, O4 0.08 μB.", "The easiest direction comes out as c. Spins along [1 −1 0] cost 0.0373 meV per magnetic atom more, and along [110], the hardest, 0.0377. The barrier between the first two is K = 0.0284 MJ/m³, to within about 0.0009 from the k-points and their smearing.", "Orbital moments within atomic spheres, in second variation, with the spins along c and then along [1 −1 0], and positive where parallel to the atom's spin: Tl 0.003 and 0.007; O1 −0.005 and −0.003; O2 0.000 and −0.004 μB.", "The remaining notes are on the crystal's structure and ground state.", "The crystal's relaxation began in space group Fmm2 with 16 atoms in the primitive cell, and ended within 0.03 Å of the higher symmetry of space group I4/mmm.", "The magnetic order is undecided, since the lowest states are too close to rank with confidence.", "The ground state's Fermi level lies about 0.6 eV below a gap of about 1.6 eV, with 1 hole between them for every 16 atoms."]}, "run_times": {"this_property": ["r²SCAN single point with force-theorem magnetic anisotropy, 2 runs (16 atoms, 200 k-points, spin-polarised): 93 s and 6.9 min (1,600-point k-mesh for the non-self-consistent bands) on 16 vCPUs (Intel Xeon).", "pymatgen, Ewald sums of magnetic dipoles: 2 s on 4 vCPUs (Intel Xeon).", "Together these used 2.2 vCPU-hours."]}}